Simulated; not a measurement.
{"material": "P-6m2 NbN(10-10) on Pnnm In₄Se₃(010)", "family": "metals on semiconductors and insulators", "design": {"substrate": "In4Se3", "film": "NbN P-6m2", "fit": 1}, "method": "One abrupt interface between two stoichiometric slabs in vacuum, at 0 K, with the film strained to the substrate. Indices are on the axes of each space group's standard setting. Each crystal was relaxed beforehand in r²SCAN+rVV10 in VASP. The learned potential PET-MAD ranked its faces and endings, and with D3 chose the arrangement, and but for magnetic metals and some other magnets set the film's thinning and inner displacements and each slab's far face, which DFT holds as they are. r²SCAN+rVV10 in our DFT code (PAW, 480 eV, dipole correction) relaxed up to 6 Å on each side of the interface, and the same atoms of each slab alone, for up to three pairs of endings. The values are those of the pair with the highest work of separation less the cost of its two cuts, which is the potential's less what the bare slabs gain in DFT. Band edges are those of the unstrained bulk crystals in HSE06, plus any spin–orbit shift from r²SCAN in VASP, lined up by the atoms' potentials in each slab's middle, and followed to the interface along any field there.", "check_against_measurements": {"summary": "The barriers were compared with published measurements on 249 pairs, whatever face was measured and with a pair's two barriers related by its measured gap, and were 0.45 eV off for electrons and 0.53 for holes (root mean square), with the largest misses on wide gaps. Their differences between two substrates under one metal beat predicting none, though for electrons only narrowly without the gaps of over 5 eV, but those between two metals on one substrate didn't: they were 0.44 eV off against 0.38, though 70% of those measured at 0.2 eV or more had the right sign. The works were compared with those of 62 pairs, mostly from liquid drops on ceramics or glass and then raised by 28% (the median by which the solid metals' calculated surface energies exceed their liquids' measured surface tensions), and were 0.76 J/m² too high on average, most of all on nitrides, SiC and diamond, and their differences were worse than predicting none (1.04 against 0.54 J/m²). The dipole is unchecked. Where two metals' barriers were calculated to differ by 0.65 eV or more, the measured difference was typically a third of that, so a ranking of metals is the calculation's, and may not hold in real contacts. The 25 electron barriers that were calculated at 0.6 eV or less, with 1.5 eV or more for holes, were 0.5 eV too low on average. About a fifth of the library was added after this comparison: most of its magnets, ordered alloys and semimetals, every crystal of over 24 atoms, and those with Pr, Nd or a noble gas. Eleven electron barriers with those metals, seven of them Cr's, were then 0.77 eV off, or 0.43 without Cr on BN, which was 2.2 eV too low. Three more were stopped unfinished.", "properties": {"electron barrier": {"bar": "missed, with an error in a change of substrate of 0.63 eV, against a bar of 0.40 and 1.31 for predicting no change", "least_change_taken_as_resolved": "0.65 eV"}, "hole barrier": {"bar": "missed, with an error in a change of substrate of 0.80 eV, against a bar of 0.40 and 1.71 for predicting no change", "least_change_taken_as_resolved": "0.8 eV"}}, "failed": {"a barrier's change between two metals on one substrate": "an error of 0.44 eV, against a bar of 0.40 and 0.38 for predicting no change", "work of separation": "an error in a change of 1.04 J/m², against a bar of 0.45 and 0.54 for predicting no change"}}, "warnings": ["Only those faces of In₄Se₃ that have small cells were tried, so it may have one of lower energy.", "Nothing tests how far the two crystals would react in time, or whether this interface could be grown. Other faces, endings or oxygen contents can give very different values."], "caution": "Some of these results are doubtful; see the notes after them.", "substrate": {"formula": "In4Se3", "space_group": "Pnnm", "lattice_lengths_A": [12.372, 15.444, 4.085], "face": "(010)", "cells_in_the_ending": 1, "outer_planes_before_relaxing": "InSe, In at 1.7 Å, Se at 2.6 Å", "on_the_relaxed_bare_face": "each element's outermost atom lies at a depth of 0.0 Å for Se and 0.4 Å for In", "hse06_gap_eV": 0.62, "r2scan_rvv10_gap_without_spin_orbit_coupling_eV": 0.45, "spin_orbit_coupling_included": true, "bare_ionisation_energy_eV": 4.86, "bare_electron_affinity_eV": 4.23}, "film": {"formula": "NbN", "space_group": "P-6m2", "lattice_lengths_A": [2.948, 2.948, 2.873], "face": "(10-10)", "cells_in_the_ending": 1, "outer_planes_before_relaxing": "N, Nb at 0.9 Å, N at 2.6 Å", "on_the_relaxed_bare_face": "each element's outermost atom lies at a depth of 0.0 Å for N and 0.6 Å for Nb", "note": "The lattice lengths are the unstrained crystal's, and the bare levels the strained film's.", "bare_work_function_eV": 5.59}, "fit": "6 cells of NbN(10-10) on 1 of In₄Se₃(010), with [1-213] along [001], in 50.5 Å² and 102 atoms; the film is strained by +1.1% and −1.6% in the plane and +0.3% along its normal", "values": {"electron_barrier_eV": 0.83, "hole_barrier_eV": -0.21, "work_of_separation_J_per_m2": 0.31, "shortest_distance_across_A": 2.61, "interface_dipole_eV": 0.53}, "standard_errors": {"electron_barrier_eV": 0.21, "hole_barrier_eV": 0.21, "interface_dipole_eV": 0.21}, "definitions": {"electron_barrier_eV": "The substrate's conduction edge less the Fermi level.", "hole_barrier_eV": "The Fermi level less the substrate's valence edge.", "work_of_separation_J_per_m2": "The energy to part the interface into two relaxed slabs, with the film still strained.", "shortest_distance_across_A": "The shortest distance between an atom of the substrate and one of the film.", "interface_dipole_eV": "How far joining raises the film's levels against the substrate's, from where a common vacuum level puts them.", "standard_errors": "Rough allowances for tied endings, a field in a slab, charge in r²SCAN's bands or a semimetal's gap on the k-mesh. They aren't statistical, and leave out the method's own error."}, "search": ["the learned potential PET-MAD, with D3's dispersion, relaxed 32 placings, and has a work of separation of 0.37 J/m² for this one", "In₄Se₃ ends, before relaxing and in one cell of its face, in InSe, In at 1.7 Å, Se at 2.6 Å", "NbN ends, before relaxing and in one cell of its face, in N, Nb at 0.9 Å, N at 2.6 Å"], "other_endings": [], "bonding": "shortest distance across 2.61 Å (N–In, the film's atom first); contacts within 1.17 times their covalent radii and 0.7 Å of both atoms' shortest: Nb–Se 2.0 per nm² at 3.18 Å", "structure": {"cell_A": [[4.085, 0.0, 0.0], [0.0, 12.372, 0.0], [0.0, 0.0, 51.84]], "symbols": "In Se In Se In In Se Se In In Se In Se In In Se In Se In In Se Se In In Se In Se In In Se In Se In In Se Se In In Se In Se In Nb N Nb N Nb N Nb N Nb N Nb N Nb N Nb N Nb N Nb N Nb N Nb N Nb N Nb N Nb N Nb N Nb N Nb N Nb N Nb N Nb N Nb N Nb N Nb N Nb N Nb N Nb N Nb N Nb N Nb N", "substrate_atoms": 42, "positions_from_the_learned_potential_A": [[4.08, 11.02, 6.88], [4.08, 8.15, 6.51], [2.04, 7.89, 8.14], [2.04, 10.44, 9.19], [2.05, 6.51, 10.56], [4.08, 10.43, 11.02], [2.05, 1.74, 11.04], [0.01, 7.88, 11.8], [2.04, 4.15, 12.09], [0.01, 0.52, 12.34], [0.0, 4.32, 13.84], [2.04, 7.49, 14.2], [2.04, 10.44, 14.21], [0.0, 1.78, 14.81], [0.0, 10.59, 15.88], [2.04, 1.93, 16.48], [2.04, 4.88, 16.48], [0.0, 8.05, 16.84], [0.0, 12.06, 18.23], [2.04, 8.18, 18.6], [0.0, 4.46, 18.87], [2.04, 10.65, 19.53], [0.0, 1.99, 19.81], [2.04, 5.87, 20.17], [2.04, 1.87, 21.57], [0.0, 11.07, 21.92], [0.0, 8.11, 21.93], [2.04, 4.41, 22.53], [2.04, 7.97, 23.6], [0.0, 4.26, 24.2], [0.0, 1.3, 24.21], [2.04, 10.51, 24.56], [2.04, 6.67, 26.06], [4.08, 10.33, 26.31], [2.05, 1.75, 26.57], [4.08, 7.94, 27.34], [2.03, 4.29, 27.53], [0.01, 0.36, 27.77], [4.08, 4.3, 29.28], [4.08, 1.74, 30.16], [2.04, 1.79, 31.77], [2.03, 4.68, 32.02], [2.06, 10.09, 45.33], [2.06, 12.14, 44.47], [1.03, 11.11, 42.79], [1.03, 0.8, 41.92], [2.06, 10.08, 40.22], [2.06, 12.14, 39.36], [1.04, 11.11, 37.66], [1.04, 0.8, 36.8], [0.01, 12.13, 35.05], [2.06, 12.11, 34.44], [2.06, 1.84, 45.33], [2.06, 3.9, 44.47], [1.03, 2.86, 42.79], [1.03, 4.93, 41.92], [2.06, 1.83, 40.22], [2.06, 3.89, 39.36], [1.03, 2.86, 37.65], [1.03, 4.92, 36.8], [0.01, 3.89, 35.08], [2.06, 3.91, 34.41], [0.01, 12.15, 45.33], [0.01, 1.83, 44.47], [3.07, 0.8, 42.79], [3.07, 2.86, 41.92], [0.01, 12.14, 40.22], [0.02, 1.83, 39.36], [3.08, 0.8, 37.65], [3.08, 2.86, 36.8], [2.06, 1.8, 35.0], [0.01, 1.82, 34.42], [2.06, 5.96, 45.33], [2.06, 8.02, 44.47], [1.03, 6.99, 42.79], [1.03, 9.05, 41.92], [2.06, 5.96, 40.22], [2.06, 8.02, 39.36], [1.04, 6.98, 37.65], [1.04, 9.05, 36.81], [0.02, 8.03, 35.05], [2.06, 8.03, 34.42], [0.01, 3.9, 45.33], [0.01, 5.96, 44.47], [3.07, 4.93, 42.79], [3.07, 6.99, 41.92], [0.01, 3.89, 40.22], [0.02, 5.95, 39.36], [3.08, 4.92, 37.65], [3.08, 6.99, 36.8], [2.06, 5.98, 35.06], [0.02, 5.95, 34.41], [0.01, 8.02, 45.33], [0.01, 10.08, 44.47], [3.07, 9.05, 42.79], [3.07, 11.11, 41.92], [0.01, 8.02, 40.22], [0.02, 10.08, 39.36], [3.08, 9.05, 37.66], [3.09, 11.11, 36.81], [2.06, 10.08, 35.05], [0.02, 10.07, 34.43]], "relaxed_positions_A": [[4.08, 11.02, 6.88], [4.08, 8.15, 6.51], [2.04, 7.89, 8.14], [2.04, 10.44, 9.19], [2.05, 6.51, 10.56], [4.08, 10.43, 11.02], [2.05, 1.74, 11.04], [0.01, 7.88, 11.8], [2.04, 4.15, 12.09], [0.01, 0.52, 12.34], [0.0, 4.32, 13.84], [2.04, 7.49, 14.2], [2.04, 10.44, 14.21], [0.0, 1.78, 14.81], [0.0, 10.59, 15.88], [2.04, 1.93, 16.48], [2.04, 4.88, 16.48], [0.0, 8.05, 16.84], [0.0, 12.06, 18.23], [2.04, 8.18, 18.6], [0.0, 4.46, 18.87], [2.04, 10.65, 19.53], [0.0, 1.99, 19.81], [2.04, 5.87, 20.17], [2.04, 1.87, 21.57], [0.0, 11.07, 21.92], [0.0, 8.11, 21.93], [2.04, 4.41, 22.53], [2.04, 7.97, 23.6], [0.0, 4.26, 24.2], [0.0, 1.3, 24.21], [2.04, 10.51, 24.56], [2.05, 6.69, 26.08], [4.09, 10.32, 26.31], [2.05, 1.75, 26.55], [4.09, 7.94, 27.37], [2.05, 4.28, 27.5], [0.0, 0.34, 27.78], [4.09, 4.3, 29.26], [4.09, 1.75, 30.16], [2.05, 1.83, 31.79], [2.08, 4.72, 31.94], [2.05, 10.08, 45.33], [2.05, 12.14, 44.47], [1.03, 11.11, 42.79], [1.03, 0.8, 41.93], [2.05, 10.08, 40.22], [2.05, 12.14, 39.37], [1.03, 11.11, 37.65], [1.03, 0.79, 36.8], [0.01, 12.13, 35.05], [2.05, 12.11, 34.45], [2.05, 1.83, 45.33], [2.05, 3.89, 44.47], [1.03, 2.86, 42.79], [1.03, 4.92, 41.93], [2.05, 1.83, 40.22], [2.05, 3.89, 39.37], [1.03, 2.85, 37.65], [1.03, 4.92, 36.81], [0.01, 3.89, 35.08], [2.06, 3.91, 34.41], [0.01, 12.14, 45.33], [0.01, 1.83, 44.47], [3.07, 0.8, 42.79], [3.07, 2.86, 41.93], [0.01, 12.14, 40.22], [0.01, 1.83, 39.37], [3.07, 0.8, 37.65], [3.08, 2.86, 36.8], [2.05, 1.82, 34.98], [0.01, 1.83, 34.45], [2.05, 5.96, 45.33], [2.05, 8.02, 44.47], [1.03, 6.98, 42.79], [1.03, 9.05, 41.93], [2.05, 5.95, 40.22], [2.05, 8.01, 39.37], [1.03, 6.98, 37.65], [1.03, 9.04, 36.8], [0.01, 8.02, 35.04], [2.05, 8.01, 34.44], [0.01, 3.9, 45.33], [0.01, 5.95, 44.47], [3.07, 4.92, 42.79], [3.07, 6.98, 41.93], [0.01, 3.89, 40.22], [0.01, 5.95, 39.37], [3.07, 4.92, 37.66], [3.07, 6.98, 36.8], [2.05, 5.97, 35.05], [0.01, 5.94, 34.43], [0.01, 8.02, 45.33], [0.01, 10.08, 44.47], [3.07, 9.05, 42.79], [3.07, 11.11, 41.93], [0.01, 8.01, 40.22], [0.01, 10.07, 39.37], [3.08, 9.04, 37.65], [3.08, 11.11, 36.81], [2.05, 10.08, 35.04], [0.01, 10.07, 34.44]], "largest_force_eV_per_A": 0.031}, "notes_on_the_results": {"known_limit": "Against measurements of liquid metals on crystals with a gap, this method's works of separation did worse than predicting no change. They are those of ideal, clean faces, and can be many times the measured ones, above all on diamond, SiC and nitrides. ", "warnings": ["The Fermi level has reached r²SCAN's own valence band, whose carriers hold it back, so the barriers are less sure. The edges are read just behind the relaxed atoms.", "A negative barrier's size isn't reliable, since the edges were corrected after the charge had settled, and the k-mesh misses the band's extremum. It means that there is little or no barrier, and that the other is about the gap."]}, "run_times": ["structure search with the learned potential PET-MAD and D3 (102 atoms): 161 s on 16 vCPUs (AMD EPYC).", "r²SCAN+rVV10 potentials and edges of a bulk crystal in our DFT code (28 atoms): 11 s on 16 vCPUs (AMD EPYC).", "HSE06 band edges of a bulk crystal in our DFT code (28 atoms): 13 s on 60 vCPUs (AMD EPYC).", "r²SCAN+rVV10 relaxation of a slab in our DFT code, 3 runs (42 to 102 atoms): 50 to 245 s each on 16 vCPUs (AMD EPYC).", "r²SCAN+rVV10 single point of a slab in our DFT code, 3 runs (42 to 102 atoms): 48 to 429 s each on 16 vCPUs (AMD EPYC)."]}